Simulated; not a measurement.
{"formula": "Tc2O3Br4", "space_group": "C2/m", "property": "Bader charges", "method": {"name": "r²SCAN+rVV10, with Bader's analysis of the density", "program": "our DFT code", "known_error": "In our tests on over 100 crystals, our DFT code's and VASP's mean charges of an element differed by 0.01 e in the median, and by about 0.3 e at most, in perchlorates, where our DFT code's match a calculation with all the electrons."}, "notes": ["Sites are numbered by element in the order of the structure's list, and are given only where an element's atoms differ by 0.05 e or more.", "A Bader charge is not an oxidation state: in a salt it's usually smaller, and in an alloy it also counts how the atoms share the space.", "Our own script averages the atoms' charges, and gives any maximum of the density on a bond between two like atoms of a non-metal or metalloid to those atoms.", "Electrons between the atoms, as in an electride, count as an atom's unless the density has a maximum there.", "The remaining notes are on the crystal's structure and ground state.", "Without a U, r²SCAN+rVV10 can turn an insulating oxide or halide with moments into a metal.", "r²SCAN+rVV10 can give a metal moments that are too large, or that the real one lacks, and can choose the wrong order."], "values": {"mean_charges_e": {"Tc": 2.0, "O": -0.89, "Br": -0.33}, "charges_of_unlike_sites_e": {"O1": -0.85, "O2": -0.91, "Br1": -0.37, "Br2": -0.3}, "mean_basin_volumes_Å3": {"Tc": 11.4, "O": 13.3, "Br": 33.9}}, "structure": {"cell": {"a": 15.984, "b": 3.701, "c": 6.851, "beta": 99.81}, "sites": [["Tc", "4i", 0.0496, 0, 0.2604], ["O", "2a", 0, 0, 0], ["O", "4i", 0.4512, 0, 0.7281], ["Br", "4i", 0.1014, 0, 0.6417], ["Br", "4i", 0.1968, 0, 0.2106]], "relaxed_in": "r²SCAN+rVV10", "starting_structure": "a guess, made by putting other elements into another crystal's structure, and relaxing or resizing it with learned potentials"}, "ground_state": {"method": "r²SCAN+rVV10", "program": "our DFT code", "energy_above_hull_meV_per_atom": 18, "magnetic_order": "antiferromagnetic"}, "notes_on_the_results": {"notes": ["The remaining notes are on the crystal's structure and ground state.", "The crystal's relaxation began in space group P-1 with 9 atoms in the primitive cell, and ended within 0.03 Å of the higher symmetry of space group C2/m."]}, "run_times": {"this_property": ["Our DFT code, r²SCAN+rVV10 single point with Bader charges (9 atoms, 504 k-points, spin-polarised): 1.8 min on 16 vCPUs (Intel Xeon)."]}}